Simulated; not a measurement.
{"material": "Pnma YF₃(010) on P6₃/m AcCl₃(11-20)", "family": "junctions of semiconductors and insulators", "design": {"substrate": "AcCl3", "film": "YF3", "fit": 1}, "method": "One abrupt interface between two stoichiometric slabs in vacuum, at 0 K, with the film strained to the substrate. Indices are on the axes of each space group's standard setting. Each crystal was relaxed beforehand in r²SCAN+rVV10 in VASP. The learned potential PET-MAD ranked its faces and endings, and with D3 chose the arrangement, and but for magnetic metals and some other magnets set the film's thinning and inner displacements and each slab's far face, which DFT holds as they are. r²SCAN+rVV10 in our DFT code (PAW, 480 eV, dipole correction) relaxed up to 6 Å on each side of the interface, and the same atoms of each slab alone, for up to three pairs of endings. The values are those of the pair with the highest work of separation less the cost of its two cuts, which is the potential's less what the bare slabs gain in DFT. Band edges are those of the unstrained bulk crystals in HSE06, plus any spin–orbit shift from r²SCAN in VASP, lined up by the atoms' potentials in each slab's middle, and followed to the interface along any field there.", "check_against_measurements": {"summary": "The valence offsets were compared with published measurements on 103 pairs, whatever face was measured, and the conduction offsets on 40, many of them derived from measured gaps. They were 0.91 and 0.93 eV off (root mean square). Half of the valence offsets were within 0.38 eV, but 19 missed by over 1 eV, and the worst by 3.9 eV. Sorted afterwards, those with a face that is said to be made neutral by a partly filled plane, or with a warning of a field, did no better than predicting no change, and those with a gap of over 6 eV were about 1.2 eV off. The work and the dipole are unchecked. About a fifth of the library was added after this comparison: most of its magnets, ordered alloys and semimetals, every crystal of over 24 atoms, and those with Pr, Nd or a noble gas.", "properties": {"valence offset": {"bar": "missed, with a mean error in a change of 0.92 eV, against a bar of 0.35 and 1.76 for predicting no change", "least_change_taken_as_resolved": "0.95 eV"}, "conduction offset": {"bar": "missed, with a mean error in a change of 0.70 eV, against a bar of 0.35 and 1.42 for predicting no change", "least_change_taken_as_resolved": "0.95 eV"}}}, "warnings": ["Nothing tests how far the two crystals would react in time, or whether this interface could be grown. Other faces, endings or oxygen contents can give very different values."], "caution": "Some of these results are doubtful; see the notes after them.", "substrate": {"formula": "AcCl3", "space_group": "P6_3/m", "lattice_lengths_A": [7.61, 7.61, 4.552], "face": "(11-20)", "cells_in_the_ending": 1, "outer_planes_before_relaxing": "Cl, Cl at 0.8 Å, Cl at 1.2 Å, Ac₂ at 2.0 Å (the cut goes through a plane of Cl₂, and leaves it partly filled, with Cl)", "on_the_relaxed_bare_face": "each element's outermost atom lies at a depth of 0.0 Å for Cl and 1.9 Å for Ac", "hse06_gap_eV": 6.28, "r2scan_rvv10_gap_without_spin_orbit_coupling_eV": 5.55, "spin_orbit_coupling_included": true, "bare_ionisation_energy_eV": 8.65, "bare_electron_affinity_eV": 2.38}, "film": {"formula": "YF3", "space_group": "Pnma", "lattice_lengths_A": [6.37, 6.835, 4.34], "face": "(010)", "cells_in_the_ending": 1, "outer_planes_before_relaxing": "F₂, Y₂F₂ at 1.3 Å, F₂ at 2.6 Å", "on_the_relaxed_bare_face": "each element's outermost atom lies at a depth of 0.0 Å for F and 1.2 Å for Y", "note": "The lattice lengths are the unstrained crystal's, and the bare levels the strained film's.", "hse06_gap_eV": 10.31, "r2scan_rvv10_gap_without_spin_orbit_coupling_eV": 8.72, "spin_orbit_coupling_included": true, "bare_ionisation_energy_eV": 10.66, "bare_electron_affinity_eV": 0.35}, "fit": "2 cells of YF₃(010) on 1 of AcCl₃(11-20), with [001] along [0001], in 60.0 Å² and 136 atoms; the film is strained by +4.9% and +3.5% in the plane and −2.4% along its normal", "values": {"valence_offset_eV": -2.55, "conduction_offset_eV": 1.48, "work_of_separation_J_per_m2": 0.35, "shortest_distance_across_A": 2.46, "interface_dipole_eV": -0.54, "alignment": "straddling (type I), with the lower conduction edge in AcCl₃ and the higher valence edge in AcCl₃"}, "standard_errors": {}, "definitions": {"valence_offset_eV": "The film's valence edge less the substrate's.", "conduction_offset_eV": "The film's conduction edge less the substrate's.", "work_of_separation_J_per_m2": "The energy to part the interface into two relaxed slabs, with the film still strained.", "shortest_distance_across_A": "The shortest distance between an atom of the substrate and one of the film.", "interface_dipole_eV": "How far joining raises the film's levels against the substrate's, from where a common vacuum level puts them."}, "search": ["the learned potential PET-MAD, with D3's dispersion, relaxed 32 placings, and has a work of separation of 0.46 J/m² for this one", "AcCl₃ ends, before relaxing and in one cell of its face, in Cl, Cl at 0.8 Å, Cl at 1.2 Å, Ac₂ at 2.0 Å (the cut goes through a plane of Cl₂, and leaves it partly filled, with Cl)", "YF₃ ends, before relaxing and in one cell of its face, in F₂, Y₂F₂ at 1.3 Å, F₂ at 2.6 Å"], "other_endings": [], "bonding": "shortest distance across 2.46 Å (F–Ac, the film's atom first); contacts within 1.17 times their covalent radii and 0.7 Å of both atoms' shortest: F–Ac 1.7 per nm² at 2.46 Å, Y–Cl 3.3 per nm² at 2.75–2.96 Å", "structure": {"cell_A": [[4.552, 0.0, 0.0], [0.0, 13.18, 0.0], [0.0, 0.0, 53.76]], "symbols": "Cl Cl Cl Ac Ac Cl Cl Cl Cl Cl Cl Ac Ac Cl Cl Cl Cl Cl Cl Ac Ac Cl Cl Cl Cl Cl Cl Ac Ac Cl Cl Cl Cl Cl Cl Ac Ac Cl Cl Cl F F Y Y F F F F F F Y Y F F F F F F Y Y F F F F F F Y Y F F F F F F Y Y F F F F F F Y Y F F F F F F Y Y F F F F F F Y Y F F F F F F Y Y F F F F F F Y Y F F F F F F Y Y F F F F F F Y Y F F F F", "substrate_atoms": 40, "positions_from_the_learned_potential_A": [[3.41, 11.06, 7.22], [1.14, 0.57, 7.89], [1.13, 3.83, 8.19], [3.41, 2.17, 9.2], [1.13, 11.06, 9.15], [3.42, 9.1, 9.85], [3.42, 12.6, 10.43], [3.42, 4.65, 10.84], [1.14, 1.87, 11.17], [1.14, 7.18, 11.61], [1.14, 10.66, 12.11], [3.41, 8.79, 12.82], [1.14, 4.39, 12.82], [3.41, 2.54, 13.63], [3.41, 6.02, 14.02], [3.41, 11.21, 14.62], [1.14, 8.56, 14.83], [1.14, 0.57, 15.43], [1.14, 4.05, 15.82], [3.41, 2.2, 16.63], [1.14, 10.98, 16.63], [3.41, 9.13, 17.43], [3.41, 12.61, 17.83], [3.41, 4.62, 18.42], [1.14, 1.97, 18.63], [1.14, 7.16, 19.23], [1.14, 10.64, 19.62], [3.41, 8.79, 20.43], [1.14, 4.39, 20.43], [3.45, 2.45, 21.17], [3.43, 5.96, 21.61], [3.4, 11.19, 22.26], [1.11, 8.4, 22.33], [1.25, 0.41, 23.07], [1.23, 4.03, 23.35], [3.62, 2.03, 24.13], [1.02, 10.66, 24.35], [3.25, 8.91, 24.82], [3.34, 12.46, 25.62], [1.45, 2.32, 25.97], [1.83, 2.61, 46.54], [2.61, 5.91, 46.54], [3.02, 1.16, 45.31], [1.41, 4.45, 45.31], [3.96, 3.41, 45.4], [0.48, 6.72, 45.39], [2.71, 5.84, 44.01], [1.73, 2.55, 44.01], [3.95, 1.38, 43.23], [0.48, 4.67, 43.23], [3.62, 6.04, 41.95], [0.81, 2.74, 41.95], [2.89, 3.84, 41.93], [1.54, 0.54, 41.93], [0.5, 4.7, 40.69], [3.93, 1.41, 40.69], [1.66, 2.56, 39.86], [2.78, 5.86, 39.86], [3.08, 1.23, 38.61], [1.35, 4.52, 38.61], [3.8, 3.44, 38.61], [0.63, 6.73, 38.61], [2.78, 5.86, 37.36], [1.66, 2.56, 37.36], [3.93, 1.41, 36.53], [0.5, 4.7, 36.53], [3.63, 6.04, 35.27], [0.81, 2.74, 35.27], [2.9, 3.83, 35.27], [1.53, 0.53, 35.27], [0.5, 4.7, 34.02], [3.93, 1.41, 34.02], [1.66, 2.56, 33.19], [2.78, 5.86, 33.19], [3.07, 1.23, 31.97], [1.35, 4.52, 31.96], [3.79, 3.43, 31.94], [0.62, 6.72, 31.95], [2.76, 5.89, 30.69], [1.63, 2.55, 30.66], [3.93, 1.41, 29.9], [0.44, 4.71, 29.89], [3.68, 6.07, 28.63], [0.7, 2.82, 28.58], [2.71, 3.91, 28.58], [1.44, 0.37, 28.48], [0.23, 4.66, 27.34], [3.82, 1.47, 27.47], [1.83, 9.2, 46.54], [2.61, 12.5, 46.54], [3.02, 7.75, 45.31], [1.41, 11.04, 45.31], [3.96, 10.0, 45.4], [0.48, 0.13, 45.39], [2.71, 12.43, 44.01], [1.73, 9.14, 44.01], [3.95, 7.97, 43.23], [0.48, 11.26, 43.23], [3.62, 12.63, 41.95], [0.81, 9.33, 41.95], [2.89, 10.43, 41.93], [1.54, 7.13, 41.93], [0.5, 11.29, 40.69], [3.93, 8.0, 40.69], [1.66, 9.15, 39.86], [2.78, 12.45, 39.86], [3.08, 7.82, 38.61], [1.35, 11.11, 38.61], [3.8, 10.03, 38.61], [0.63, 0.14, 38.61], [2.78, 12.45, 37.36], [1.66, 9.15, 37.36], [3.93, 8.0, 36.53], [0.5, 11.29, 36.53], [3.63, 12.63, 35.27], [0.81, 9.33, 35.27], [2.9, 10.42, 35.27], [1.53, 7.12, 35.27], [0.5, 11.29, 34.02], [3.93, 8.0, 34.02], [1.66, 9.15, 33.19], [2.78, 12.45, 33.19], [3.11, 7.82, 31.96], [1.3, 11.11, 31.92], [3.86, 10.03, 31.91], [0.61, 0.11, 31.92], [2.76, 12.43, 30.65], [1.74, 9.21, 30.64], [4.04, 8.01, 29.89], [0.5, 11.27, 29.65], [3.57, 12.73, 28.6], [0.89, 9.26, 28.54], [2.94, 10.5, 28.36], [1.71, 7.12, 28.52], [0.81, 10.49, 26.74], [4.15, 7.85, 27.4]], "relaxed_positions_A": [[3.41, 11.06, 7.22], [1.14, 0.57, 7.89], [1.13, 3.83, 8.19], [3.41, 2.17, 9.2], [1.13, 11.06, 9.15], [3.42, 9.1, 9.85], [3.42, 12.6, 10.43], [3.42, 4.65, 10.84], [1.14, 1.87, 11.17], [1.14, 7.18, 11.61], [1.14, 10.66, 12.11], [3.41, 8.79, 12.82], [1.14, 4.39, 12.82], [3.41, 2.54, 13.63], [3.41, 6.02, 14.02], [3.41, 11.21, 14.62], [1.14, 8.56, 14.83], [1.14, 0.57, 15.43], [1.14, 4.05, 15.82], [3.41, 2.2, 16.63], [1.14, 10.98, 16.63], [3.41, 9.13, 17.43], [3.41, 12.61, 17.83], [3.41, 4.62, 18.42], [1.14, 1.97, 18.63], [1.14, 7.16, 19.23], [1.14, 10.64, 19.62], [3.41, 8.79, 20.43], [1.14, 4.39, 20.43], [3.44, 2.47, 21.24], [3.42, 5.98, 21.62], [3.37, 11.15, 22.31], [1.1, 8.47, 22.39], [1.21, 0.4, 23.14], [1.2, 4.01, 23.39], [3.57, 2.05, 24.16], [1.02, 10.7, 24.39], [3.24, 9.0, 25.01], [3.35, 12.51, 25.66], [1.39, 2.28, 26.02], [1.84, 2.61, 46.57], [2.62, 5.9, 46.57], [3.03, 1.15, 45.34], [1.43, 4.45, 45.34], [3.97, 3.41, 45.42], [0.5, 6.71, 45.42], [2.72, 5.84, 44.04], [1.74, 2.55, 44.04], [3.97, 1.37, 43.25], [0.49, 4.67, 43.25], [3.63, 6.03, 41.98], [0.83, 2.74, 41.98], [2.91, 3.83, 41.96], [1.55, 0.54, 41.96], [0.51, 4.69, 40.72], [3.94, 1.4, 40.72], [1.67, 2.56, 39.89], [2.79, 5.85, 39.89], [3.1, 1.22, 38.64], [1.36, 4.52, 38.64], [3.82, 3.43, 38.63], [0.64, 6.73, 38.64], [2.79, 5.85, 37.38], [1.67, 2.56, 37.39], [3.95, 1.4, 36.55], [0.51, 4.69, 36.56], [3.64, 6.03, 35.3], [0.83, 2.74, 35.3], [2.92, 3.82, 35.3], [1.54, 0.53, 35.3], [0.51, 4.69, 34.05], [3.94, 1.4, 34.05], [1.67, 2.56, 33.22], [2.79, 5.85, 33.22], [3.07, 1.21, 31.99], [1.38, 4.51, 31.98], [3.81, 3.42, 31.99], [0.63, 6.71, 32.0], [2.76, 5.89, 30.73], [1.66, 2.55, 30.69], [3.97, 1.39, 29.97], [0.44, 4.71, 29.95], [3.69, 6.08, 28.67], [0.7, 2.83, 28.63], [2.72, 3.92, 28.63], [1.43, 0.32, 28.51], [0.26, 4.68, 27.42], [3.78, 1.51, 27.58], [1.84, 9.2, 46.57], [2.62, 12.49, 46.57], [3.03, 7.75, 45.34], [1.43, 11.04, 45.34], [3.97, 10.0, 45.42], [0.5, 0.12, 45.42], [2.72, 12.43, 44.04], [1.74, 9.14, 44.04], [3.97, 7.96, 43.25], [0.49, 11.26, 43.25], [3.63, 12.62, 41.98], [0.83, 9.33, 41.98], [2.91, 10.42, 41.96], [1.55, 7.13, 41.96], [0.51, 11.28, 40.72], [3.94, 7.99, 40.72], [1.67, 9.15, 39.89], [2.79, 12.44, 39.89], [3.1, 7.81, 38.64], [1.36, 11.11, 38.64], [3.82, 10.02, 38.63], [0.64, 0.14, 38.64], [2.79, 12.44, 37.38], [1.67, 9.15, 37.39], [3.95, 7.99, 36.55], [0.51, 11.28, 36.56], [3.64, 12.62, 35.3], [0.83, 9.33, 35.3], [2.92, 10.41, 35.3], [1.54, 7.12, 35.3], [0.51, 11.28, 34.05], [3.94, 7.99, 34.05], [1.67, 9.15, 33.22], [2.79, 12.44, 33.22], [3.11, 7.81, 31.98], [1.33, 11.1, 31.93], [3.87, 10.02, 31.96], [0.63, 0.1, 31.97], [2.77, 12.44, 30.68], [1.76, 9.2, 30.68], [4.06, 8.0, 29.96], [0.52, 11.27, 29.73], [3.59, 12.72, 28.61], [0.88, 9.28, 28.58], [2.98, 10.48, 28.45], [1.73, 7.14, 28.6], [0.83, 10.57, 26.84], [4.17, 7.84, 27.48]], "largest_force_eV_per_A": 0.017}, "notes_on_the_results": {"warnings": ["AcCl₃'s bare levels, and so the dipole, are those of its partly filled plane, and may be far from a real surface's. So may the line-up, where the crystals hardly bond.", "In the slab of YF₃, the elements' potentials have shifted from the bulk's by amounts that differ by 0.31 eV, and their mean places its edges.", "The crystals have begun to react or mix, and the values include that. These atoms have lost at least half of their shortest bonds to their own crystal, and are bonded to the other: 1 F of YF₃ (from Y to Ac)."]}, "run_times": ["structure search with the learned potential PET-MAD and D3 (136 atoms): 557 s on 16 vCPUs (Intel Xeon).", "r²SCAN+rVV10 potentials and edges of a bulk crystal in our DFT code (8 atoms): 9 s on 16 vCPUs (Intel Xeon).", "HSE06 band edges of a bulk crystal in our DFT code (8 atoms): 82 s on 16 vCPUs (AMD EPYC).", "r²SCAN+rVV10 potentials and edges of a bulk crystal in our DFT code (16 atoms): 5 s on 16 vCPUs (AMD EPYC).", "HSE06 band edges of a bulk crystal in our DFT code (16 atoms): 9 s on 16 vCPUs (Intel Xeon).", "r²SCAN+rVV10 relaxation of a slab in our DFT code, 2 runs (40 to 136 atoms): 239 to 2,091 s each on 16 vCPUs (Intel Xeon).", "r²SCAN+rVV10 single point of a slab in our DFT code, 2 runs (40 to 136 atoms): 72 to 831 s each on 16 vCPUs (AMD EPYC, Intel Xeon).", "r²SCAN+rVV10 relaxation of a slab in our DFT code (96 atoms): 144 s on 16 vCPUs (Intel Xeon).", "r²SCAN+rVV10 single point of a slab in our DFT code (96 atoms): 97 s on 16 vCPUs (AMD EPYC)."]}